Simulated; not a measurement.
{"material": "Fd-3m NdMg₂(110) on F-43m BeS(110)", "family": "metals on semiconductors and insulators", "design": {"substrate": "BeS", "film": "NdMg2", "fit": 1}, "method": "One abrupt interface between two stoichiometric slabs in vacuum, at 0 K, with the film strained to the substrate. Indices are on the axes of each space group's standard setting. Each crystal was relaxed beforehand in r²SCAN+rVV10 in VASP. The learned potential PET-MAD ranked its faces and endings, and with D3 chose the arrangement, and but for magnetic metals and some other magnets set the film's thinning and inner displacements and each slab's far face, which DFT holds as they are. r²SCAN+rVV10 in our DFT code (PAW, 480 eV, dipole correction) relaxed up to 6 Å on each side of the interface, and the same atoms of each slab alone, for up to three pairs of endings. The values are those of the pair with the highest work of separation less the cost of its two cuts, which is the potential's less what the bare slabs gain in DFT. Band edges are those of the unstrained bulk crystals in HSE06, plus any spin–orbit shift from r²SCAN in VASP, lined up by the atoms' potentials in each slab's middle, and followed to the interface along any field there.", "check_against_measurements": {"summary": "The barriers were compared with published measurements on 249 pairs, whatever face was measured and with a pair's two barriers related by its measured gap, and were 0.45 eV off for electrons and 0.53 for holes (root mean square), with the largest misses on wide gaps. Their differences between two substrates under one metal beat predicting none, though for electrons only narrowly without the gaps of over 5 eV, but those between two metals on one substrate didn't: they were 0.44 eV off against 0.38, though 70% of those measured at 0.2 eV or more had the right sign. The works were compared with those of 62 pairs, mostly from liquid drops on ceramics or glass and then raised by 28% (the median by which the solid metals' calculated surface energies exceed their liquids' measured surface tensions), and were 0.76 J/m² too high on average, most of all on nitrides, SiC and diamond, and their differences were worse than predicting none (1.04 against 0.54 J/m²). The dipole is unchecked. Where two metals' barriers were calculated to differ by 0.65 eV or more, the measured difference was typically a third of that, so a ranking of metals is the calculation's, and may not hold in real contacts. The 25 electron barriers that were calculated at 0.6 eV or less, with 1.5 eV or more for holes, were 0.5 eV too low on average. About a fifth of the library was added after this comparison: most of its magnets, ordered alloys and semimetals, every crystal of over 24 atoms, and those with Pr, Nd or a noble gas. Eleven electron barriers with those metals, seven of them Cr's, were then 0.77 eV off, or 0.43 without Cr on BN, which was 2.2 eV too low. Three more were stopped unfinished.", "properties": {"electron barrier": {"bar": "missed, with an error in a change of substrate of 0.63 eV, against a bar of 0.40 and 1.31 for predicting no change", "least_change_taken_as_resolved": "0.65 eV"}, "hole barrier": {"bar": "missed, with an error in a change of substrate of 0.80 eV, against a bar of 0.40 and 1.71 for predicting no change", "least_change_taken_as_resolved": "0.8 eV"}}, "failed": {"a barrier's change between two metals on one substrate": "an error of 0.44 eV, against a bar of 0.40 and 0.38 for predicting no change", "work of separation": "an error in a change of 1.04 J/m², against a bar of 0.45 and 0.54 for predicting no change"}}, "known_limit": "Against measurements of liquid metals on crystals with a gap, this method's works of separation did worse than predicting no change. They are those of ideal, clean faces, and can be many times the measured ones, above all on diamond, SiC and nitrides. Our DFT code often warns that a k-mesh, which is shifted off Γ, lacks the crystal's symmetry. For 107 bulk crystals with that warning, the HSE06 gaps were within 0.1 eV of VASP's. Its effect on the slabs is untested.", "warnings": ["The 4f electrons of Nd are held in the core, as for a trivalent atom, by pslibrary's PAW files with an added f projector that was set by agreement with VASP.", "Nothing tests how far the two crystals would react in time, or whether this interface could be grown. Other faces, endings or oxygen contents can give very different values."], "substrate": {"formula": "BeS", "space_group": "F-43m", "lattice_lengths_A": [4.865, 4.865, 4.865], "face": "(110)", "cells_in_the_ending": 1, "outer_planes_before_relaxing": "BeS, BeS at 1.7 Å", "on_the_relaxed_bare_face": "each element's outermost atom lies at a depth of 0.0 Å for S and 0.5 Å for Be", "hse06_gap_eV": 4.08, "r2scan_rvv10_gap_without_spin_orbit_coupling_eV": 3.53, "spin_orbit_coupling_included": false, "bare_ionisation_energy_eV": 7.18, "bare_electron_affinity_eV": 3.1}, "film": {"formula": "NdMg2", "space_group": "Fd-3m", "lattice_lengths_A": [8.653, 8.653, 8.653], "face": "(110)", "cells_in_the_ending": 1, "outer_planes_before_relaxing": "Nd₂Mg₂, Mg₂ at 1.5 Å", "on_the_relaxed_bare_face": "each element's outermost atom lies at a depth of 0.0 Å for Mg and 0.2 Å for Nd", "note": "The lattice lengths are the unstrained crystal's, and the bare levels the strained film's.", "bare_work_function_eV": 3.35}, "fit": "1 cell of NdMg₂(110) on 3 of BeS(110), with [1-10] along [1-1-2], in 50.2 Å² and 90 atoms; the film is strained by −2.6% and −2.6% in the plane and +2.2% along its normal", "values": {"electron_barrier_eV": 1.23, "hole_barrier_eV": 2.85, "work_of_separation_J_per_m2": 1.07, "shortest_distance_across_A": 2.63, "interface_dipole_eV": -0.97}, "standard_errors": {"work_of_separation_J_per_m2": 0.01, "electron_barrier_eV": 0.01, "hole_barrier_eV": 0.01, "interface_dipole_eV": 0.15, "shortest_distance_across_A": 0.09}, "definitions": {"electron_barrier_eV": "The substrate's conduction edge less the Fermi level.", "hole_barrier_eV": "The Fermi level less the substrate's valence edge.", "work_of_separation_J_per_m2": "The energy to part the interface into two relaxed slabs, with the film still strained.", "shortest_distance_across_A": "The shortest distance between an atom of the substrate and one of the film.", "interface_dipole_eV": "How far joining raises the film's levels against the substrate's, from where a common vacuum level puts them.", "standard_errors": "Rough allowances for tied endings, a field in a slab, charge in r²SCAN's bands or a semimetal's gap on the k-mesh. They aren't statistical, and leave out the method's own error."}, "search": ["the learned potential PET-MAD, with D3's dispersion, relaxed 32 placings of 3 pairs of endings, and has a work of separation of 1.16 J/m² for this one", "BeS ends, before relaxing and in one cell of its face, in BeS, BeS at 1.7 Å", "NdMg₂ ends, before relaxing and in one cell of its face, in Nd₂Mg₂, Mg₂ at 1.5 Å", "the potential has no spin, and was given La in place of Nd"], "other_endings": ["in the same DFT with NdMg₂ ending in Mg₂, Nd₂Mg₂ at 1.5 Å, which ranks 0.01 J/m² behind: electron barrier 1.22 eV, hole barrier 2.86 eV, dipole −0.66 eV and work of separation 1.06 J/m², with a bare work function of 3.65 eV for NdMg₂ and Mg–S nearest across (its joined cell's furthest atom, of Mg, moved 0.48 Å)", "in the same DFT with NdMg₂ ending in Mg, Nd₂Mg₂ at 1.5 Å (the cut goes through a plane of Mg₂, and leaves it partly filled, with Mg), which ranks 0.06 J/m² behind: electron barrier 1.24 eV, hole barrier 2.83 eV, dipole −0.71 eV and work of separation 1.01 J/m², with a bare work function of 3.63 eV for NdMg₂ and Mg–S nearest across (its joined cell's furthest atom, of Mg, moved 0.44 Å)", "another pair of endings ties with the first, in this ranking or in the potential's alone, so its values could have come first"], "bonding": "shortest distance across 2.63 Å (Mg–S, the film's atom first); contacts within 1.17 times their covalent radii and 0.7 Å of both atoms' shortest: Mg–S 6.0 per nm² at 2.63–2.80 Å, Mg–Be 2.0 per nm² at 2.74 Å, Nd–Be 6.0 per nm² at 2.83–3.32 Å, Nd–S 8.0 per nm² at 2.91–3.01 Å", "structure": {"cell_A": [[3.44, 4.865, 0.0], [-6.88, 4.865, 0.0], [0.0, 0.0, 43.2]], "symbols": "Be S Be S Be S Be S Be S Be S Be S Be S Be S Be S Be S Be S Be S Be S Be S Be S Be S Be S Be S Be S Be S Be S Be S Be S Be S Be S Be S Be S Be S Be S Be S Be S Be S Mg Mg Nd Nd Mg Mg Mg Mg Nd Nd Mg Mg Mg Mg Nd Nd Mg Mg Mg Mg Nd Nd Mg Mg", "substrate_atoms": 66, "positions_from_the_learned_potential_A": [[-3.44, 4.53, 7.03], [-1.72, 8.45, 6.54], [-1.72, 7.3, 8.29], [-3.44, 6.08, 8.35], [-3.44, 4.86, 10.08], [-1.72, 8.51, 10.05], [-1.72, 7.3, 11.77], [-3.44, 6.08, 11.77], [-3.44, 4.86, 13.49], [-1.72, 8.51, 13.49], [-1.72, 7.3, 15.21], [-3.44, 6.08, 15.21], [-3.44, 4.86, 16.93], [-5.16, 3.65, 16.93], [-1.72, 7.3, 18.65], [-3.44, 6.08, 18.65], [-3.44, 4.86, 20.32], [-5.16, 3.66, 20.36], [-1.7, 7.31, 22.03], [-3.45, 6.12, 22.11], [-3.4, 4.63, 23.53], [-1.73, 8.5, 23.77], [-3.44, 9.39, 7.03], [1.72, 3.59, 6.54], [-5.16, 7.3, 8.29], [0.0, 1.22, 8.35], [-3.44, 9.73, 10.08], [1.72, 3.64, 10.05], [-5.16, 7.3, 11.77], [0.0, 1.22, 11.77], [-6.88, 4.86, 13.49], [1.72, 3.65, 13.49], [-5.16, 7.3, 15.21], [0.0, 1.22, 15.21], [-6.88, 4.86, 16.93], [1.72, 3.65, 16.93], [-5.16, 7.3, 18.65], [0.0, 1.22, 18.65], [-0.0, 0.01, 20.35], [1.72, 3.66, 20.37], [1.68, 2.46, 22.05], [0.01, 1.21, 22.11], [0.04, 0.07, 23.9], [1.69, 3.71, 23.76], [-0.0, 4.53, 7.03], [-1.72, 3.59, 6.54], [-1.72, 2.43, 8.29], [0.0, 6.08, 8.35], [0.0, 4.86, 10.08], [-1.72, 3.64, 10.05], [-1.72, 2.43, 11.77], [0.0, 6.08, 11.77], [0.0, 4.86, 13.49], [-1.72, 3.65, 13.49], [-1.72, 2.43, 15.21], [0.0, 6.08, 15.21], [0.0, 4.86, 16.93], [-1.72, 3.65, 16.93], [-1.72, 2.43, 18.65], [0.0, 6.08, 18.65], [-0.0, 4.87, 20.34], [-1.72, 3.66, 20.36], [-1.7, 2.41, 22.02], [-0.01, 6.1, 22.08], [-0.08, 4.96, 23.83], [-1.67, 3.6, 23.73], [-1.0, 4.99, 36.66], [-6.28, 5.1, 36.66], [1.47, 3.27, 35.11], [-1.88, 1.96, 35.11], [-3.64, 5.04, 35.12], [-1.92, 7.48, 35.12], [-6.23, 5.06, 33.54], [-1.04, 5.04, 33.55], [-3.67, 3.26, 31.98], [-3.6, 6.84, 31.98], [1.52, 5.05, 31.98], [-0.2, 2.62, 31.97], [-1.04, 5.05, 30.42], [-6.22, 5.04, 30.41], [1.53, 3.19, 28.88], [-1.89, 2.03, 28.75], [-3.62, 5.04, 28.85], [-1.91, 7.45, 28.86], [-6.12, 4.99, 27.22], [-1.0, 4.99, 27.27], [-3.42, 3.0, 26.08], [-3.56, 6.91, 25.58], [1.61, 4.99, 26.0], [-0.09, 2.48, 25.69]], "relaxed_positions_A": [[-3.44, 4.53, 7.03], [-1.72, 8.45, 6.54], [-1.72, 7.3, 8.29], [-3.44, 6.08, 8.35], [-3.44, 4.86, 10.08], [-1.72, 8.51, 10.05], [-1.72, 7.3, 11.77], [-3.44, 6.08, 11.77], [-3.44, 4.86, 13.49], [-1.72, 8.51, 13.49], [-1.72, 7.3, 15.21], [-3.44, 6.08, 15.21], [-3.44, 4.86, 16.93], [-5.16, 3.65, 16.93], [-1.72, 7.3, 18.65], [-3.44, 6.08, 18.65], [-3.45, 4.85, 20.36], [-5.16, 3.65, 20.36], [-1.73, 7.29, 22.06], [-3.46, 6.09, 22.09], [-3.42, 4.77, 23.69], [-1.75, 8.47, 23.77], [-3.44, 9.39, 7.03], [1.72, 3.59, 6.54], [-5.16, 7.3, 8.29], [0.0, 1.22, 8.35], [-3.44, 9.73, 10.08], [1.72, 3.64, 10.05], [-5.16, 7.3, 11.77], [0.0, 1.22, 11.77], [-6.88, 4.86, 13.49], [1.72, 3.65, 13.49], [-5.16, 7.3, 15.21], [0.0, 1.22, 15.21], [-6.88, 4.86, 16.93], [1.72, 3.65, 16.93], [-5.16, 7.3, 18.65], [0.0, 1.22, 18.65], [0.0, 0.0, 20.38], [1.72, 3.66, 20.37], [1.7, 2.44, 22.07], [0.01, 1.21, 22.11], [0.06, 0.09, 23.91], [1.7, 3.7, 23.79], [-0.0, 4.53, 7.03], [-1.72, 3.59, 6.54], [-1.72, 2.43, 8.29], [0.0, 6.08, 8.35], [0.0, 4.86, 10.08], [-1.72, 3.64, 10.05], [-1.72, 2.43, 11.77], [0.0, 6.08, 11.77], [0.0, 4.86, 13.49], [-1.72, 3.65, 13.49], [-1.72, 2.43, 15.21], [0.0, 6.08, 15.21], [0.0, 4.86, 16.93], [-1.72, 3.65, 16.93], [-1.72, 2.43, 18.65], [0.0, 6.08, 18.65], [-0.01, 4.87, 20.38], [-1.72, 3.65, 20.35], [-1.7, 2.42, 22.06], [-0.0, 6.1, 22.09], [-0.08, 4.97, 23.85], [-1.68, 3.63, 23.73], [-0.92, 5.08, 36.69], [-6.21, 5.2, 36.69], [1.55, 3.36, 35.14], [-1.8, 2.05, 35.14], [-3.56, 5.13, 35.15], [-1.85, 7.57, 35.15], [-6.16, 5.15, 33.58], [-0.97, 5.13, 33.58], [-3.6, 3.35, 32.02], [-3.53, 6.93, 32.02], [1.6, 5.14, 32.01], [-0.12, 2.71, 32.01], [-0.98, 5.16, 30.46], [-6.15, 5.14, 30.44], [1.56, 3.31, 28.9], [-1.81, 2.11, 29.0], [-3.57, 5.17, 28.88], [-1.86, 7.57, 28.87], [-6.11, 5.15, 27.27], [-0.95, 5.14, 27.31], [-3.42, 3.21, 26.05], [-3.56, 7.02, 25.69], [1.61, 5.13, 25.99], [-0.07, 2.59, 25.65]], "largest_force_eV_per_A": 0.036}, "run_times": ["structure search with the learned potential PET-MAD and D3 (90 atoms): 241 s on 16 vCPUs (AMD EPYC).", "r²SCAN+rVV10 potentials and edges of a bulk crystal in our DFT code (2 atoms): 4 s on 16 vCPUs (AMD EPYC).", "HSE06 band edges of a bulk crystal in our DFT code (2 atoms): 6 s on 16 vCPUs (AMD EPYC).", "r²SCAN+rVV10 relaxation of a slab in our DFT code, 7 runs (24 to 90 atoms): 42 to 310 s each on 16 vCPUs (AMD EPYC, Intel Xeon).", "r²SCAN+rVV10 single point of a slab in our DFT code, 7 runs (24 to 90 atoms): 34 to 230 s each on 16 vCPUs (AMD EPYC, Intel Xeon)."]}